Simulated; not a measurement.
{"formula": "RaHgO2", "space_group": "R-3m", "property": "Bader charges", "method": {"name": "r²SCAN+rVV10, with Bader's analysis of the density", "program": "our DFT code", "known_error": "In our tests on over 100 crystals, our DFT code's and VASP's mean charges of an element differed by 0.01 e in the median, and by about 0.3 e at most, in perchlorates, where our DFT code's match a calculation with all the electrons."}, "notes": ["A Bader charge is not an oxidation state: in a salt it's usually smaller, and in an alloy it also counts how the atoms share the space.", "Our own script averages the atoms' charges, and gives any maximum of the density on a bond between two like atoms of a non-metal or metalloid to those atoms.", "The values leave out spin–orbit coupling.", "The remaining notes are on the crystal's structure and ground state.", "Nearly all the compounds of Ra from which the hull is built are copies of like elements' compounds, so a missing competing phase is likelier than usual.", "The gap in r²SCAN+rVV10 is typically 20 to 30% too narrow, by our tests."], "values": {"mean_charges_e": {"Ra": 1.64, "Hg": 0.74, "O": -1.19}, "mean_basin_volumes_Å3": {"Ra": 30.0, "Hg": 34.4, "O": 18.2}}, "structure": {"cell": {"a": 4.225, "c": 19.575}, "sites": [["Ra", "3a", 0, 0, 0], ["Hg", "3b", 0, 0, 0.5], ["O", "6c", 0, 0, 0.3998]], "relaxed_in": "r²SCAN+rVV10", "starting_structure": "a guess, made by putting other elements into another crystal's structure, with its cell estimated from like compounds, by learned potentials and a fit to DFT's volumes"}, "ground_state": {"method": "r²SCAN+rVV10", "program": "our DFT code", "energy_above_hull_meV_per_atom": 0, "magnetic_order": "none"}, "run_times": {"this_property": ["Our DFT code, r²SCAN+rVV10 single point with Bader charges (4 atoms, 392 k-points): 21 s on 4 vCPUs (Intel Xeon)."]}}